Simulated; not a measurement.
{"series": "The size of Nb on a site of Ga in crystals with a gap, at the charge +2", "what_changes": "the host", "about": "These values are gathered from the members' own records, and the series may have further members that aren't given here. A pair of members is compared in the methods that have both. The methods disagree on it if two put it in opposite orders, each by more than any stated margin, and it's otherwise too close to tell if one is within that margin. Signs are counted likewise. A percentage is null where the mean size is within the margin. Agreement between methods doesn't show that they're right.", "quantities": [{"quantity": "the relaxation volume with the Fermi level tied to the conduction band's edge, in Å³", "methods_and_checks": ["Plane-wave PAW DFT, from supercells' stresses, with each method on its own lattice. Against measurements, and as a share of their mean size, HSE06 missed the volumes of 12 dopants in Si, Ge, GaAs and diamond by 20% on average, the pressure shifts of 16 levels in Si, Ge, GaAs and InP by 19%, and the traceless dipoles of 6 defects in Si and diamond by 26%, with every clear sign right. Most of those levels' shifts are largely the band's own. No other host was checked, and so no oxide or nitride."], "members": [{"member": "crystalline InGaZnO4 with Ga and Zn ordered", "HSE06": 19.8, "DD-r²SCAN": 19.3, "r²SCAN": 19.1}, {"member": "wurtzite GaN", "HSE06": 18.7, "DD-r²SCAN": 18.6, "r²SCAN": 18.5, "HSEsol": 18.0}, {"member": "β-Ga2O3", "HSE06": 20.6, "DD-r²SCAN": 20.3, "r²SCAN": 20.1}], "agreement": {"margin": 0.7, "all methods": {"on_each_member's_sign": {"agree": 3, "disagree": 0}, "on_each_pair's_order": {"agree": 2, "disagree": 0, "too_close_to_tell": 1}}, "DD-r²SCAN against HSE06": {"on_each_member's_sign": {"agree": 3, "disagree": 0}, "on_each_pair's_order": {"agree": 2, "disagree": 0, "too_close_to_tell": 1}, "mean_difference": -0.3, "mean_absolute_difference_as_percent_of_the_mean_size": 1.5, "mean_absolute_difference_in_changes_between_members_as_percent_of_their_mean_size": 21.1}, "r²SCAN against HSE06": {"on_each_member's_sign": {"agree": 3, "disagree": 0}, "on_each_pair's_order": {"agree": 2, "disagree": 0, "too_close_to_tell": 1}, "mean_difference": -0.467, "mean_absolute_difference_as_percent_of_the_mean_size": 2.4, "mean_absolute_difference_in_changes_between_members_as_percent_of_their_mean_size": 26.3}}}]}